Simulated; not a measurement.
{"formula": "V10Ge7", "space_group": "P-31m", "property": "plasma frequency and Fermi velocity", "method": {"name": "r²SCAN", "program": "The DFT code and BoltzTraP2 26.3.1", "known_error": "In our tests on 28 metals, its plasma frequencies missed the measured ones by 13% in the median and were mostly too high, most of all in the magnets Fe and FeSn, at 1.7 and 2.6 times the measured."}, "notes": ["BoltzTraP2 interpolated the bands from 653 irreducible k-points. The sums over the Fermi surface are at 300 K, without spin–orbit coupling, averaged over magnetic domains. The plasma frequency is Drude's, unscreened. All electrons are taken to have one mean free path λ, which isn't calculated. Correlations that make electrons heavier are left out.", "These are the figures of the magnetic order that is given, and can change much with that order.", "The remaining notes are on the crystal's structure and ground state.", "r²SCAN can give a metal moments that are too large, or that the real one lacks, and can choose the wrong order."], "caution": "The crystal's structure or ground state is in some doubt; see the notes after the results.", "values": {"plasma_frequency_eV": 1.9, "rms_fermi_velocity_1e5_m_per_s": 1.79, "resistivity_times_mean_free_path_1e-16_ohm_m2": 26.2, "lowest_plasma_frequency_eV": 1.89, "highest_plasma_frequency_eV": 1.9, "resistivity_times_mean_free_path_along_best_axis_1e-16_ohm_m2": 26.0, "resistivity_times_mean_free_path_along_worst_axis_1e-16_ohm_m2": 26.7, "spin_polarisation_of_current_percent": -8}, "structure": {"cell": {"a": 7.399, "c": 5.048}, "sites": [["V", "2c", "1/3", "2/3", 0], ["V", "2d", "1/3", "2/3", 0.5], ["V", "6k", 0.2658, 0, 0.2707], ["Ge", "1a", 0, 0, 0], ["Ge", "6k", 0.3893, 0, 0.7539]], "relaxed_in": "r²SCAN", "starting_structure": "a guess, made by putting other elements into another crystal's structure, and relaxing or resizing it with learned potentials"}, "ground_state": {"method": "r²SCAN", "program": "dft", "energy_above_hull_meV_per_atom": 27, "magnetic_order": "ferrimagnetic", "kind_of_order_is_decided_in_this_method": false}, "notes_on_the_results": {"notes": ["The plasma frequency is 1.89 eV in the ab plane and 1.90 along c, with a root mean square of 1.90.", "The resistivity times λ is 26.0 × 10⁻¹⁶ Ω m² in the ab plane and 26.7 along c, with a harmonic mean of 26.2.", "The mean plasma frequency is 1.29 eV for the majority spin and 1.39 eV for the minority spin, which add in squares. In these sums the two spins have 0.28 and 0.32 states per eV and atom, with root-mean-square velocities of 1.78 and 1.81 × 10⁵ m/s. With one relaxation time, the current's spin polarisation is 8%, in favour of the minority spin.", "The remaining notes are on the crystal's structure and ground state.", "The magnetic order is undecided, since the lowest states are too close to rank with confidence.", "In its magnetic order, a distortion strains the crystal by up to 0.5% and shifts atoms by up to 0.01 Å, which is averaged out in the structure that is given."]}, "run_times": {"this_property": ["r²SCAN single point with band energies, 6 runs (17 atoms, 490 k-points, spin-polarised): from 61 s (bands at 97 k-points) to 3.6 min (bands at 320 k-points) on 16 vCPUs, summing to 11 min.", "BoltzTraP2, band interpolation and Boltzmann transport, 3 runs (17 atoms): from 5 s (18 bands, 97 irreducible k-points) to 6 s (19 bands, 653 irreducible k-points) on 4 vCPUs (Intel Xeon), summing to 16 s.", "Together these used 2.9 vCPU-hours."]}}